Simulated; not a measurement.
{"property": "nucleation of a metal on a surface: a small cluster, flat against heaped", "metal": "Al", "atoms": 4, "substrate": "monolayer WS₂", "series": ["Al clusters on monolayer WS₂, by the number of atoms", "Clusters of 4 atoms on monolayer WS₂, by the metal", "Clusters of 4 Al atoms, by the substrate"], "slab": "It's one free-standing layer. Its cell has 48 atoms.", "method": "Plane-wave PAW DFT in our DFT code, with a dipole correction, a 2×2 k-mesh and 0.03 eV of Gaussian smearing, from which the energies are extrapolated to none. r²SCAN+rVV10 (cutoff 450 eV) chose the structures. PBEsol (420 eV) and rev-vdW-DF2 (420 eV) relaxed those again wherever they give a value, with no wider search. Each of these has its own lattice constant. HSE06+D3(BJ) (420 eV) gives single points on r²SCAN+rVV10's structures. r²SCAN+rVV10 in VASP (600 eV) gives single points on r²SCAN+rVV10's structures, for which two starts of the spins were tried. In our DFT code each final energy had a search for lower electronic states with collinear spins, which doesn't try every magnetic order. There is no spin–orbit, zero-point or thermal term, and no vibrations were calculated. The free atom is in each method's lowest state, which needn't be the real atom's.", "search": "The learned potentials PET-MAD-S v1.6.0 and PET-OMat-S v1.0.0 (with D3) and a third one relaxed 450 random, grown and altered starts, and any that split or came within 4.3 Å of its periodic image was dropped. r²SCAN+rVV10 at 450 eV on a 1×1 k-mesh shifted off Γ began to relax 17 of their low structures, and went on with 6, of which 2 had the full settings. A potential also chose some of the relaxations' steps, but every structure here ends on DFT's own forces (at most 0.06 eV/Å, or 0.08 in the other relaxed methods).", "definitions": "A cluster is heaped if an atom sits on top of others, or stands over 1.2 Å above one and clearly further from the slab, so an upright one counts. Any other is called flat, and can be tilted, puckered or even three-dimensional. Either may be a saddle. One under which a bond of the slab has parted counts apart, as reacted. Reactions, alloying and defects weren't searched for. But for their difference, the energies are of the lower of flat and heaped, and a positive binding is a gain.", "known_errors": "This method missed our own marks against measurements. In r²SCAN+rVV10, dimers' binding on metals had a median error of 47% (0.09 eV; always guessing the measured median gives 34%), too strong in 6 of 14, with the right sign in 10 of 11 changes over 0.1 eV. Lone atoms' binding, nearly all on metals, had a median error of 26% (0.53 eV; always guessing the measured median gives 15%), too strong in 21 of 26, with the right sign in 48 of 62 changes over 0.1 eV. Whether the flat cluster of six is the lower gave the observed wetting in 50 of 59 pairs, and wrongly said 'wets' in 9 and 'does not wet' in 0, while guessing that metals alone are wetted gets 50. No nitride, silica or passivated face was among these. A search of twice the effort from another seed, on 25 random pairs of this sort, ended over 0.1 eV lower for 8 of 129 structures and as much higher for 1 (by at most 1.2 eV, or 11% of that one's binding against free atoms). It found 6 forms that the first hadn't, and missed 3. With a denser mesh (and a metal one layer thicker) or a wider sheet, the binding per atom of 12 clusters of four against free atoms moved by at most 0.09 eV (2%). Heaped less flat moved by at most 0.11 eV (10% of its mean size), but for one case whose new search missed the lowest heap, by 2.0 eV.", "doubts": ["Some of these results are doubtful; see the notes after them."], "energies_eV": {"heaped less flat, for the whole cluster (positive if flat is lower)": {"r²SCAN+rVV10": 0.6, "PBEsol": 0.66, "rev-vdW-DF2": 0.68, "HSE06+D3(BJ)": 0.73, "r²SCAN+rVV10 in VASP": 0.6}, "binding per atom, against lone adatoms": {"r²SCAN+rVV10": 0.96, "PBEsol": 0.88, "rev-vdW-DF2": 0.79, "HSE06+D3(BJ)": 0.92}, "binding of the last atom, against a lone adatom": {"r²SCAN+rVV10": 1.79, "PBEsol": 1.83, "rev-vdW-DF2": 1.65}, "energy per atom over the bulk metal": {"r²SCAN+rVV10": 1.68, "PBEsol": 1.61, "rev-vdW-DF2": 1.37}, "binding per atom, against free atoms": {"r²SCAN+rVV10": 2.05, "PBEsol": 2.2, "rev-vdW-DF2": 1.97, "HSE06+D3(BJ)": 2.12, "r²SCAN+rVV10 in VASP": 2.06}, "binding against two clusters, of 2 and 2 atoms": {"r²SCAN+rVV10": 2.36, "PBEsol": 2.45, "rev-vdW-DF2": 2.14, "HSE06+D3(BJ)": 2.11}}, "agreement_on_the_sign": {"heaped less flat, for the whole cluster (positive if flat is lower)": "all 4 methods agree", "binding per atom, against lone adatoms": "all 4 methods agree"}, "structures_in_r²SCAN+rVV10": {"surface_cell_ang": [[12.68, 0.0], [6.34, 10.98]], "flat": {"shape": "planar", "raised_atoms": 0, "distances_between_neighbours_ang": [2.61, 2.61, 2.69, 2.69, 3.46], "each_atom's_nearest_in_the_slab_ang": ["S 2.48", "S 2.49", "S 2.48", "S 2.69"], "heights_over_the_clean_slab's_highest_atom_but_H_ang": [2.41, 2.48, 2.41, 2.4], "largest_move_of_a_slab_atom_but_H_ang": 0.08, "bader_charge_e": 1.24, "atoms'_Hirshfeld_moments_muB": [0.0, 0.0, 0.0, 0.0], "moment_of_the_cell_muB": 0.0, "highest_filled_and_lowest_empty_level_on_the_mesh_from_the_vacuum_eV": [-4.7, -3.99], "binding_within_the_cluster_lifted_off_and_frozen_eV": 6.33, "binding_of_that_frozen_cluster_to_the_slab_eV": 1.89, "distance_to_its_periodic_image_ang": 9.2, "atoms_from_its_middle_ang": ["Al 0.84 -1.51 -0.01", "Al 1.76 1.02 0.05", "Al -0.89 1.48 -0.01", "Al -1.71 -0.99 -0.03"], "nearest_slab_atoms_ang": ["S -1.19 1.11 -2.45", "S 0.37 -1.58 -2.45", "S 1.91 1.10 -2.43", "S -2.76 -1.59 -2.43"]}, "heaped": {"shape": "three-dimensional", "raised_atoms": 1, "distances_between_neighbours_ang": [2.48, 2.7, 2.71, 2.72, 2.72], "each_atom's_nearest_in_the_slab_ang": ["S 2.41", "S 2.47", "S 2.47", "S 4.53"], "heights_over_the_clean_slab's_highest_atom_but_H_ang": [2.2, 2.43, 2.43, 4.22], "largest_move_of_a_slab_atom_but_H_ang": 0.06, "bader_charge_e": 1.18, "atoms'_Hirshfeld_moments_muB": [0.0, 0.0, 0.0, 0.0], "moment_of_the_cell_muB": 0.0, "highest_filled_and_lowest_empty_level_on_the_mesh_from_the_vacuum_eV": [-4.48, -4.12], "binding_within_the_cluster_lifted_off_and_frozen_eV": 6.23, "binding_of_that_frozen_cluster_to_the_slab_eV": 1.39, "distance_to_its_periodic_image_ang": 8.7, "atoms_from_its_middle_ang": ["Al -1.10 0.65 -0.62", "Al 1.49 1.42 -0.39", "Al -0.52 -1.99 -0.39", "Al 0.13 -0.08 1.40"], "nearest_slab_atoms_ang": ["S -1.90 1.10 -2.85", "S -0.33 -1.64 -2.83", "S 1.26 1.11 -2.83"]}}, "states_in_HSE06+D3(BJ)": {"flat": {"moment_of_the_cell_muB": 0.0, "highest_filled_and_lowest_empty_level_on_the_mesh_from_the_vacuum_eV": [-4.72, -3.79]}, "heaped": {"moment_of_the_cell_muB": 0.0, "highest_filled_and_lowest_empty_level_on_the_mesh_from_the_vacuum_eV": [-4.51, -3.93]}, "clean slab": {"band_edges_from_the_vacuum_on_a_3x3_mesh_through_Gamma_eV": [-6.12, -3.79]}, "D3's_part_of_heaped_less_flat_which_can_jump_with_coordination_eV": 0.18}, "lone_adatom": {"binding_against_the_free_atom_eV": {"r²SCAN+rVV10": 1.1, "PBEsol": 1.32, "rev-vdW-DF2": 1.18, "HSE06+D3(BJ)": 1.19}, "in_r²SCAN+rVV10": {"each_atom's_nearest_in_the_slab_ang": ["S 2.53, S 2.54, S 2.87"], "heights_over_the_clean_slab's_highest_atom_but_H_ang": [1.9], "largest_move_of_a_slab_atom_but_H_ang": 0.04, "bader_charge_e": 0.85, "atoms'_Hirshfeld_moments_muB": [0.2], "moment_of_the_cell_muB": 1.0, "highest_filled_and_lowest_empty_level_on_the_mesh_from_the_vacuum_eV": [-3.78, -3.61]}}, "free_atom's_unpaired_electrons": {"r²SCAN+rVV10": 1.0, "PBEsol": 1.0, "rev-vdW-DF2": 1.0, "HSE06+D3(BJ)": 1.0, "r²SCAN+rVV10 in VASP": 1.0}, "bulk_metal_cohesive_energy_eV": {"r²SCAN+rVV10": 3.74, "PBEsol": 3.81, "rev-vdW-DF2": 3.35}, "clean_slab_in_r²SCAN+rVV10": {"band_edges_from_the_vacuum_on_a_3x3_mesh_through_Gamma_eV": [-5.95, -3.98]}, "other_runs": "Those of the lone adatom, the clean slab and the other references are in this pair's record of two atoms, and each smaller cluster's in its own.", "notes_on_the_results": {"doubts": ["The program questioned the state or energy of the lone adatom in HSE06+D3(BJ) (dispersion_reference_change, unconfirmed_state) and the flat cluster of 3 in rev-vdW-DF2 (unconfirmed_state)."]}, "run_times": ["relaxations with a learned potential, and not DFT, 5 runs (52 atoms): 1 to 12 s each on one shared H100.", "search for a cluster's structures on the learned potential PET-MAD-S v1.6.0 (52 atoms): 188 s on 8 vCPUs (Intel Xeon).", "search for a cluster's structures on the learned potential PET-OMat-S v1.0.0 (52 atoms): 156 s on 8 vCPUs (Intel Xeon).", "r²SCAN+rVV10 points of a first look at a cluster, in our DFT code, 5 runs (52 atoms): 60 to 191 s each on 8 vCPUs (AMD EPYC).", "r²SCAN+rVV10 points of a first look at a cluster (first steps chosen on PET-MAD-S v1.6.0, corrected to them), in our DFT code, 5 runs (52 atoms): 74 to 151 s each on 8 vCPUs (AMD EPYC, Intel Xeon).", "r²SCAN+rVV10 points of a first look at a cluster (first steps chosen on PET-OMat-S v1.0.0, corrected to them), in our DFT code, 7 runs (52 atoms): 81 to 160 s each on 8 vCPUs (AMD EPYC, Intel Xeon).", "r²SCAN+rVV10 points that relax a cluster (first steps chosen on PET-OMat-S v1.0.0, corrected to them), in our DFT code, 3 runs (52 atoms): 62 to 380 s each on 8 vCPUs (AMD EPYC, Intel Xeon).", "r²SCAN+rVV10 points that relax a cluster, in our DFT code, 3 runs (52 atoms): 28 to 455 s each on 8 vCPUs (AMD EPYC, AMD EPYC 9755).", "r²SCAN+rVV10 points that relax a cluster, with the search for lower states (first steps chosen on PET-OMat-S v1.0.0, corrected to them), in our DFT code (52 atoms): 290 s on 16 vCPUs (Intel Xeon).", "r²SCAN+rVV10 points that relax a cluster, with the search for lower states, in our DFT code (52 atoms): 388 s on 16 vCPUs (Intel Xeon).", "PBEsol points that relax a cluster, with the search for lower states (first steps chosen on PET-OMat-S v1.0.0, corrected to them), in our DFT code (52 atoms): 73 s on 16 vCPUs (AMD EPYC).", "rev-vdW-DF2 points that relax a cluster, with the search for lower states (first steps chosen on PET-OMat-S v1.0.0, corrected to them), in our DFT code (52 atoms): 143 s on 16 vCPUs (Intel Xeon).", "HSE06+D3(BJ) single point of a cluster on its slab, with the search for lower states, in our DFT code, 2 runs (52 atoms): 375 to 2,497 s each on 32 vCPUs (AMD EPYC, Intel Xeon).", "r²SCAN+rVV10 single points of a cluster lifted off its slab, with the search for lower states, in our DFT code, 2 runs (4 atoms): 99 to 185 s each on 8 vCPUs (AMD EPYC).", "PBEsol points that relax a cluster, with the search for lower states, in our DFT code (52 atoms): 98 s on 16 vCPUs (Intel Xeon).", "rev-vdW-DF2 points that relax a cluster, with the search for lower states, in our DFT code (52 atoms): 138 s on 16 vCPUs (AMD EPYC)."]}